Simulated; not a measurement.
{"material": "amorphous Si₄₄Ta₃₂Y₂₄ oxide", "family": "silicate, aluminate and oxynitride glasses", "design": {"Al": 0, "Mg": 0, "Sr": 0, "La": 0, "Y": 24, "Sc": 0, "Ta": 32, "Ti": 0, "nitrogen": 0}, "nominal_atomic_percent": {"Si": 14.47, "Ta": 10.53, "Y": 7.89, "O": 67.11}, "method": "One small cell of this glass, which a learned potential quenched from the melt. r²SCAN in the DFT code relaxed the atoms without spin, in a cell whose volume the potential had set, and HSE06 was run on the result. A gap lies between a cell's highest filled and lowest empty levels at Γ, so tail and defect states count. The formation energy is from the elements' crystals and O₂ and N₂ molecules, with no correction. The quench is many orders of magnitude faster than any real melt's, and the glass has no hydrogen or pores, so a deposited film may be denser or lighter. This composition may crystallise or unmix when it is really melted.", "check_against_measurements": "None of these values has been checked against measurements.", "atoms_in_the_cell": {"O": 53, "Si": 12, "Ta": 8, "Y": 6}, "shows_crystalline_order": false, "formation_energy_ev_per_atom": -3.121, "r2scan_gap_ev": 4.311, "hse06_gap_ev": 5.446, "relaxation": {"converged": true, "steps": 11, "energy_change_ev": -0.233, "largest_force_left_ev_per_angstrom": 0.057}, "structure_from_the_learned_potential": {"cubic_cell_side_angstrom": 10.418, "positions_angstrom": {"O": [[6.803, 8.062, 4.645], [1.493, 0.77, 6.966], [2.837, 10.121, 2.103], [1.124, 4.261, 3.568], [2.318, 8.582, 6.842], [4.999, 4.765, 7.537], [6.464, 0.147, 5.475], [4.704, 0.512, 3.626], [9.59, 8.043, 6.343], [10.0, 0.142, 0.823], [1.745, 5.922, 6.034], [5.026, 8.851, 1.88], [7.506, 7.8, 0.771], [6.919, 6.454, 6.763], [9.026, 0.731, 4.709], [1.361, 9.792, 9.152], [0.473, 3.448, 1.179], [3.429, 7.863, 10.272], [0.54, 7.003, 9.18], [3.082, 2.88, 7.944], [5.15, 1.346, 0.952], [5.135, 6.174, 1.574], [3.659, 0.003, 8.205], [1.349, 3.203, 6.03], [9.301, 8.623, 3.763], [1.198, 1.642, 2.988], [5.834, 9.386, 9.91], [7.512, 4.966, 8.707], [2.595, 1.836, 0.233], [6.112, 5.588, 4.283], [5.133, 3.204, 9.565], [9.306, 2.959, 3.313], [3.59, 8.62, 4.147], [7.406, 10.296, 2.548], [3.272, 4.179, 2.031], [9.13, 3.166, 5.956], [0.793, 8.443, 0.861], [4.614, 7.053, 5.95], [3.492, 1.719, 5.607], [7.039, 2.542, 4.534], [9.884, 5.089, 7.491], [0.198, 2.801, 8.903], [1.146, 8.018, 4.381], [9.769, 6.018, 4.679], [9.165, 9.096, 9.33], [3.321, 5.859, 3.865], [4.695, 3.139, 3.862], [1.58, 6.217, 1.83], [5.675, 6.752, 9.13], [2.24, 5.011, 9.835], [7.444, 2.044, 10.114], [5.631, 2.33, 7.038], [6.144, 3.678, 1.58]], "Si": [[2.219, 9.935, 7.734], [6.041, 2.572, 0.359], [4.702, 3.239, 8.018], [0.379, 3.008, 2.739], [4.119, 9.546, 2.983], [2.34, 2.113, 6.639], [0.103, 9.441, 10.147], [6.222, 5.693, 8.076], [10.035, 7.63, 4.866], [6.106, 6.815, 5.366], [2.277, 5.204, 2.847], [8.625, 2.321, 4.656]], "Ta": [[0.253, 4.744, 5.867], [1.867, 6.86, 0.03], [5.161, 4.767, 2.846], [5.396, 1.707, 5.155], [1.562, 3.251, 10.038], [5.739, 7.651, 0.43], [7.698, 9.737, 4.227], [2.817, 7.402, 5.417]], "Y": [[3.839, 10.201, 10.296], [8.62, 3.201, 8.229], [9.059, 7.118, 8.186], [3.41, 1.945, 2.4], [0.653, 9.813, 2.697], [7.688, 10.204, 0.373]]}}, "structure_relaxed_by_dft": {"cubic_cell_side_angstrom": 10.418, "positions_angstrom": {"O": [[6.773, 8.067, 4.653], [1.464, 0.781, 6.951], [2.834, 10.12, 2.129], [1.14, 4.279, 3.557], [2.255, 8.589, 6.847], [4.963, 4.82, 7.612], [6.482, 0.173, 5.507], [4.746, 0.511, 3.6], [9.531, 8.083, 6.282], [9.974, 0.122, 0.84], [1.715, 5.927, 6.042], [4.994, 8.79, 1.945], [7.486, 7.911, 0.917], [6.926, 6.433, 6.741], [9.032, 0.728, 4.723], [1.301, 9.825, 9.145], [0.468, 3.455, 1.181], [3.397, 7.842, 10.218], [0.578, 7.044, 9.1], [3.084, 2.864, 7.909], [5.197, 1.315, 0.94], [5.163, 6.156, 1.569], [3.62, 10.401, 8.207], [1.382, 3.201, 5.979], [9.303, 8.622, 3.724], [1.215, 1.654, 2.982], [5.819, 9.4, 9.962], [7.533, 4.901, 8.649], [2.609, 1.844, 0.238], [6.099, 5.577, 4.264], [5.117, 3.168, 9.547], [9.328, 2.963, 3.334], [3.563, 8.714, 4.25], [7.369, 10.314, 2.638], [3.297, 4.188, 2.044], [9.142, 3.161, 5.965], [0.796, 8.431, 0.835], [4.596, 7.03, 5.939], [3.503, 1.626, 5.601], [7.06, 2.538, 4.542], [9.917, 5.085, 7.481], [0.219, 2.73, 8.909], [1.144, 7.971, 4.363], [9.761, 6.008, 4.695], [9.124, 9.064, 9.357], [3.32, 5.914, 3.853], [4.72, 3.119, 3.867], [1.58, 6.217, 1.802], [5.889, 6.784, 9.169], [2.227, 4.983, 9.865], [7.447, 2.053, 10.079], [5.617, 2.412, 6.982], [6.126, 3.669, 1.558]], "Si": [[2.172, 9.956, 7.741], [6.039, 2.564, 0.332], [4.686, 3.267, 8.006], [0.399, 3.021, 2.75], [4.108, 9.544, 3.017], [2.35, 2.096, 6.602], [0.071, 9.431, 10.152], [6.249, 5.689, 8.074], [10.021, 7.621, 4.825], [6.094, 6.795, 5.356], [2.286, 5.227, 2.829], [8.64, 2.314, 4.664]], "Ta": [[0.256, 4.741, 5.858], [1.857, 6.845, 10.408], [5.149, 4.774, 2.816], [5.411, 1.706, 5.139], [1.552, 3.228, 10.054], [5.771, 7.681, 0.464], [7.715, 9.722, 4.278], [2.803, 7.424, 5.439]], "Y": [[3.81, 10.19, 10.287], [8.651, 3.168, 8.215], [9.072, 7.14, 8.128], [3.45, 1.934, 2.416], [0.66, 9.816, 2.677], [7.653, 10.219, 0.433]]}}, "run_times": ["a learned potential's quench at 7 K/ps in LAMMPS, 4 melts to a run, 4 runs (401 to 402 atoms): 2,832 to 3,057 s each on 4 vCPUs (Intel Xeon).", "a learned potential's quench of 6 small cells in LAMMPS (79 atoms): 231 s on 4 vCPUs (AMD EPYC).", "r²SCAN relaxation, 6 runs (79 to 82 atoms): 36 to 106 s each on 16 vCPUs (AMD EPYC, Intel Xeon).", "r²SCAN single point, 6 runs (79 to 82 atoms): 6 to 12 s each on 16 vCPUs (AMD EPYC, Intel Xeon).", "HSE06 single point, 6 runs (79 to 82 atoms): 13 to 53 s each on 16 vCPUs (AMD EPYC, Intel Xeon)."]}